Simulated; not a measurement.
{"formula": "Ca5Ni6Ge6", "space_group": "Im-3m", "property": "Bader charges", "method": {"name": "r²SCAN, with Bader's analysis of the density", "program": "our DFT code", "known_error": "In our tests on over 100 crystals, our DFT code's and VASP's mean charges of an element differed by 0.01 e in the median, and by about 0.3 e at most, in perchlorates, where our DFT code's match a calculation with all the electrons."}, "notes": ["Sites are numbered by element in the order of the structure's list, and are given only where an element's atoms differ by 0.05 e or more.", "A Bader charge is not an oxidation state: in a salt it's usually smaller, and in an alloy it also counts how the atoms share the space.", "Our own script averages the atoms' charges, and gives any maximum of the density on a bond between two like atoms of a non-metal or metalloid to those atoms.", "Electrons between the atoms, as in an electride, count as an atom's unless the density has a maximum there."], "structure": {"cell": {"a": 8.452}, "sites": [["Ca", "2a", 0, 0, 0], ["Ca", "8c", 0.25, 0.25, 0.25], ["Ni", "12d", 0.25, 0, 0.5], ["Ge", "12e", 0.3524, 0, 0]], "relaxed_in": "r²SCAN", "starting_structure": "a guess, made by putting other elements into another crystal's structure, and relaxing or resizing it with learned potentials"}, "values": {"mean_charges_e": {"Ca": 1.36, "Ni": -0.39, "Ge": -0.74}, "charges_of_unlike_sites_e": {"Ca1": 1.31, "Ca2": 1.37}, "mean_basin_volumes_Å3": {"Ca": 13.3, "Ni": 16.0, "Ge": 23.2}}, "ground_state": {"method": "r²SCAN", "program": "our DFT code", "energy_above_hull_meV_per_atom": 31, "magnetic_order": "none"}, "run_times": {"this_property": ["Our DFT code, r²SCAN single point with Bader charges (17 atoms, 7×7×7 k-mesh): 31 s on 4 vCPUs (AMD EPYC)."]}}